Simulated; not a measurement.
{"reaction": "AlCl3 + PH3 → Al(PH2)Cl2 + HCl", "what": "Protolysis in the gas: the PH2 of PH3 takes the place of Cl on Al, and that leaves with its H.", "about": "One reaction of two uncharged molecules in the gas. The first is a precursor for atomic layer or chemical vapour deposition, a fragment of one or the product of its earlier exchanges, and the other a co-reactant, etchant, by-product or radical that it may meet. Such reactions run where doses overlap, and are only analogues of those on a surface. The reaction was listed by rule, so the same pair may react faster in another way, and its molecules may never have been made. Each is taken as a monomer, though some, such as BH3 and many of Al's, dimerise. Formulas show which atoms are joined, and no multiple bonds.", "method": {"program": "PySCF 2.15.1, in Gaussian basis sets with density fitting. Elements beyond Kr have scalar-relativistic core potentials, and lighter ones no relativity.", "search": "The learned potential OrbMol-v2 searched each molecule's shapes, conformers and spins. It sought the path from random guesses with the bonds half made, and by drawing the free molecules together, and followed each saddle down on both sides. Isomers of one complex are taken to interconvert freely.", "structures": "The lowest few forms of each molecule and the lowest path's saddles were relaxed in ωB97X-D3(BJ), in def2-TZVP with def2-SVP on C and H. So were that path's intermediates, and the reactants' complex and the deepest one where the potential binds them by over 34 kJ/mol, in one whole spin. That functional also gave the harmonic vibrations (by finite differences), the dipoles, the Mayer bond orders and the Hirshfeld charges, whose free atoms are spherical, spin-restricted Hartree–Fock ones.", "energies": "Single points on those structures in def2-TZVPD, with no counterpoise correction. ωB97M-V is the main method, and each molecule has the spin that is lowest in it. Open shells are unrestricted, and so is a singlet saddle, pair's complex or molecule with a partly filled d shell, where ωB97X-D3(BJ) finds that lower. Those states were tested for stability only in that functional, from which the others start. The d⁰ molecules of Cr, Ru and Os were tested too, unless a doubt says otherwise, but are taken as open shells only where all four functionals prefer that by 8 kJ/mol or more, since exact exchange favours it. Other singlet molecules are restricted and untested. r²SCAN has no exact exchange, and usually puts barriers too low. Spin–orbit coupling is left out, but for the levels of free O, OH and halogen atoms, which are from separate first-order PBE0 runs in our DFT code.", "CCSD(T)": "On restricted Hartree–Fock orbitals with a frozen core, in def2-TZVPP, plus MP2's change on going to def2-QZVPP. It isn't extrapolated to a complete basis. Transition metals' outer s and p shells, and the d shells of Ga to Br and In to I, are correlated in these valence bases with no counterpoise correction, which overbinds their saddles and complexes (by up to 26 kJ/mol, or 39%, in a few tests in MP2).", "thermal_terms": "Ideal gases at 1 bar, of rigid rotors with unscaled harmonic vibrations, each in one conformer. The entropy of modes under about 100 cm⁻¹ is damped by Grimme's formula. All the methods share these terms.", "rates": "Transition-state theory from the free reactants over each saddle, with Eckart's tunnelling. That is in series with their meeting, as hard spheres 5 Å across, and with the products' parting, by detailed balance with such a meeting (or for a single product, with its falling apart at kT/h). They're forward rates, in the limit of high pressure, with any complex in a steady state. An error of 10 kJ/mol changes one eightfold at 300 °C. The shared entropies' error can be tenfold too, and isn't in the spread."}, "known_errors": ["Against measurements on small molecules, ωB97M-V missed three of our five marks. Its reaction enthalpies are off by 7 kJ/mol on average (8%) in 27 cases with no transition metal, which passed, and by 20 (24%) in 14 with one, which missed. Its 16 rates of abstraction are off threefold on average, which passed. Its 12 other rates are off twentyfold, and their changes between like cases by 106%, which missed. The worst are its only two of transition metals: Ti(NMe2)4 with NH3 is ten million times too slow, for no known reason, and Fe(CO)4 with H2, which changes spin, 20,000 times too fast. Its 20 activation energies are off by 7 kJ/mol (42%), which missed. In that order CCSD(T), which lacks that Ti case, is off by 6%, 16%, elevenfold, eightfold and 21%. Four more cases have no calculated rate. Nearly all the rates are of silanes and germanes, and none is of Mo, W, Ru, Rh or Ir, nor of an exchange between centres, a silylation, an addition to an oxo or a transfer of O.", "In 47 random cases with a rate, most of them small, a separate search from other random starts gave one over ten times higher in 1 (2%), by 300,000 times, and over ten times lower in 2.", "DFT refines only the potential's lowest saddle for a stage, unless that fails. "], "molecules": {"AlCl3": {"spin": "singlet", "reacting_bonds": ["Al–Cl 2.07 Å, order 1.27"], "charges_e": ["Al +0.54"], "dipole_D": 0.0, "symmetry_number": 6}, "PH3": {"spin": "singlet", "reacting_bonds": ["H–P 1.42 Å, order 0.98"], "dipole_D": 0.72, "symmetry_number": 3}, "Al(PH2)Cl2": {"spin": "singlet", "reacting_bonds": ["Al–P 2.28 Å, order 1.15"], "charges_e": ["Al +0.47"], "dipole_D": 1.36, "symmetry_number": 1}, "HCl": {"spin": "singlet", "reacting_bonds": ["H–Cl 1.28 Å, order 0.99"], "dipole_D": 1.26, "symmetry_number": 1}}, "reaction_enthalpy_at_298_K_kJ_mol": {"ωB97M-V": 101.2, "PW6B95-D3(BJ)": 97.7, "PBE0-D3(BJ)": 91.0, "r²SCAN-D4": 99.6, "CCSD(T)": 100.5, "range": "10.2 kJ/mol, 10% of their mean size", "signs": "agree"}, "of_which_zero_point_kJ_mol": -3.5, "reaction_entropy_at_298_K_J_mol_K": 13.1, "ωB97M-V_reaction_free_energy_at_1_bar_kJ_mol": {"100 °C": 96.5, "200 °C": 95.1, "300 °C": 93.6, "400 °C": 91.9}, "paths": [{"whole_spin": "singlet", "tries": 192, "path": "The lowest found. A lower one may exist.", "stages": [{"saddle_between": "the reactants' complex and the products' complex, by descents in DFT", "imaginary_mode_cm-1": "602i", "enthalpy_over_the_free_reactants_at_298_K_kJ_mol": {"ωB97M-V": 93.5, "PW6B95-D3(BJ)": 82.4, "PBE0-D3(BJ)": 65.0, "r²SCAN-D4": 70.3, "CCSD(T)": 95.5, "range": "30.5 kJ/mol, 37% of their mean size", "signs": "agree"}, "of_which_zero_point_kJ_mol": -2.8, "entropy_at_298_K_J_mol_K": -139.5, "parting": ["Al–Cl 2.39 Å, order 0.57", "H–P 1.88 Å, order 0.33"], "forming": ["Al–P 2.34 Å, order 0.89", "H–Cl 1.45 Å, order 0.61"], "charge_on_the_first_reactants_atoms_e": -0.1, "structure_Å": "Al 0.00 0.00 0.00; Cl 0.96 -1.17 1.85; Cl -1.73 -1.05 -0.52; Cl 1.53 0.24 -1.40; P -0.22 1.68 1.62; H -1.56 2.08 1.75; H 0.41 2.86 1.20; H 0.59 0.14 2.34"}], "lowest_complexes_found": [{"what": "the reactants' complex", "enthalpy_over_the_free_reactants_at_298_K_kJ_mol": {"ωB97M-V": -73.0, "PW6B95-D3(BJ)": -78.5, "PBE0-D3(BJ)": -86.0, "r²SCAN-D4": -80.6, "range": "13.0 kJ/mol, 16% of their mean size", "signs": "agree"}, "entropy_at_298_K_J_mol_K": -138.1, "parting": ["Al–Cl 2.10 Å, order 1.16", "H–P 1.41 Å, order 0.95"], "forming": ["Al–P 2.45 Å, order 0.59", "H–Cl 3.89 Å, order 0.00"], "charge_on_the_first_reactants_atoms_e": -0.35}]}], "rates": {"°C": [100, 200, 300, 400], "log10_rate_constant_cm3_per_molecule_and_s": {"ωB97M-V": [-26.8, -23.9, -21.9, -20.5], "PW6B95-D3(BJ)": [-25.3, -22.7, -20.9, -19.7], "PBE0-D3(BJ)": [-22.9, -20.8, -19.3, -18.3], "r²SCAN-D4": [-23.6, -21.3, -19.8, -18.7], "CCSD(T)": [-27.1, -24.1, -22.1, -20.7], "range": [4.2, 3.3, 2.8, 2.4]}, "ωB97M-V_log10_chance_per_collision": [-17.5, -14.6, -12.7, -11.3], "ωB97M-V_limited_at_300_°C_by": "a saddle", "ωB97M-V_tunnelling_factor_at_the_highest_saddle": [1.0, 1.0, 1.0, 1.0]}, "run_times": ["search over shapes, conformers and spins, with the learned potential OrbMol-v2, 4 runs (2 to 6 atoms): 10 to 15 s each on 4 vCPUs (AMD EPYC, Intel Xeon).", "ωB97X-D3(BJ) relaxations and vibrations, and single points in four functionals, in PySCF, 3 runs (2 to 4 atoms): 8 to 68 s each on 4 vCPUs (AMD EPYC).", "ωB97X-D3(BJ) relaxations and vibrations, and single points in four functionals, in PySCF (6 atoms): 74 s on 8 vCPUs (AMD EPYC).", "search for a reaction's path, with the learned potential OrbMol-v2, 2 runs (8 atoms): 161 s each on 16 vCPUs (AMD EPYC, Intel Xeon).", "ωB97X-D3(BJ) saddle search and vibrations, and single points in four functionals, in PySCF (8 atoms): 641 s on 8 vCPUs (AMD EPYC).", "ωB97X-D3(BJ) relaxation of a complex, its vibrations, and single points in four functionals, in PySCF (8 atoms): 289 s on 8 vCPUs (AMD EPYC).", "CCSD(T) in a triple-zeta basis, and MP2 in that and a quadruple-zeta one, in PySCF, 2 runs (6 to 8 atoms): 121 to 442 s each on 8 vCPUs (AMD EPYC).", "CCSD(T) in a triple-zeta basis, and MP2 in that and a quadruple-zeta one, in PySCF, 3 runs (2 to 4 atoms): 4 to 81 s each on 4 vCPUs (AMD EPYC)."]}